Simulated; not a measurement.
{"material": "Pnnm FeP₂(010) on Pm-3m Ca₃SnO(110)", "family": "junctions of semiconductors and insulators", "design": {"substrate": "Ca3SnO", "film": "FeP2", "fit": 1}, "method": "One abrupt interface between two stoichiometric slabs in vacuum, at 0 K, with the film strained to the substrate. Each crystal was relaxed beforehand in r²SCAN+rVV10 in VASP. The learned potential PET-MAD ranked its faces and endings, and with D3 chose the arrangement, and but for a ferromagnet set the film's thinning and inner displacements and each slab's far face, which DFT holds as they are. r²SCAN+rVV10 in our DFT code (PAW, 480 eV, dipole correction) relaxed up to 6 Å on each side of the interface, and the same atoms of each slab alone, for up to three pairs of endings. The values are those of the pair with the highest work of separation less what its two cuts cost in the potential. Band edges are those of the unstrained bulk crystals in HSE06, plus any spin–orbit shift from r²SCAN in VASP, lined up by the atoms' potentials in each slab's middle, and followed to the interface along any field there.", "check_against_measurements": {"summary": "The valence offsets were compared with published measurements on 103 pairs, whatever face was measured, and the conduction offsets on 40, many of them derived from measured gaps. They were 0.91 and 0.93 eV off (root mean square). Half of the valence offsets were within 0.38 eV, but 19 missed by over 1 eV, and the worst by 3.9 eV. Sorted afterwards, those with a face that is said to be made neutral by a partly filled plane, or with a warning of a field, did no better than predicting no change, and those with a gap of over 6 eV were about 1.2 eV off. The work and the dipole are unchecked. About a fifth of the library was added after this comparison: most of its magnets, ordered alloys and semimetals, every crystal of over 24 atoms, and those with Pr, Nd or a noble gas.", "properties": {"valence offset": {"bar": "missed, with a mean error in a change of 0.92 eV, against a bar of 0.35 and 1.76 for predicting no change", "least_change_taken_as_resolved": "0.95 eV"}, "conduction offset": {"bar": "missed, with a mean error in a change of 0.70 eV, against a bar of 0.35 and 1.42 for predicting no change", "least_change_taken_as_resolved": "0.95 eV"}}}, "known_limit": "An outer plane is only partly filled on Ca₃SnO(110) (which keeps Ca of a plane of Ca₂). Such a face's bare levels may be far from a real surface's, and so may the line-up where the crystals hardly bond. The comparison with measurements didn't count these among its partly filled polar planes.", "warnings": ["Nothing tests whether the two crystals would react, or whether this interface could be grown. Other faces, endings or oxygen contents can give very different values."], "caution": "Some of these results are doubtful; see the notes after them.", "substrate": {"formula": "Ca3SnO", "space_group": "Pm-3m", "lattice_lengths_A": [4.809, 4.809, 4.809], "face": "(110)", "cells_in_the_ending": 1, "outer_planes_before_relaxing": "Ca, CaSnO at 1.7 Å", "hse06_gap_eV": 0.24, "spin_orbit_coupling_included": true, "bare_ionisation_energy_eV": 1.86, "bare_electron_affinity_eV": 1.62}, "film": {"formula": "FeP2", "space_group": "Pnnm", "lattice_lengths_A": [4.918, 5.621, 2.711], "face": "(010)", "cells_in_the_ending": 1, "outer_planes_before_relaxing": "P, Fe at 0.7 Å, P at 1.5 Å, P at 2.8 Å", "hse06_gap_eV": 1.61, "spin_orbit_coupling_included": false, "bare_ionisation_energy_eV": 6.48, "bare_electron_affinity_eV": 4.87}, "fit": "5 cells of FeP₂(010) on 2 of Ca₃SnO(110), with [100] along [001], in 65.4 Å² and 190 atoms; the film is strained by +0.4% and −2.2% in the plane and +0.5% along its normal", "values": {"valence_offset_eV": -1.46, "conduction_offset_eV": -0.09, "work_of_separation_J_per_m2": 1.34, "shortest_distance_across_A": 2.67, "interface_dipole_eV": 3.16, "alignment": "between types I and II, as the two conduction edges are nearly level"}, "standard_errors": {"valence_offset_eV": 0.2, "conduction_offset_eV": 0.2}, "definitions": {"valence_offset_eV": "The film's valence edge less the substrate's.", "conduction_offset_eV": "The film's conduction edge less the substrate's.", "work_of_separation_J_per_m2": "The energy to part the interface into two relaxed slabs, with the film still strained.", "shortest_distance_across_A": "The shortest distance between an atom of the substrate and one of the film.", "interface_dipole_eV": "How far joining raises the film's levels against the substrate's, from where a common vacuum level puts them.", "standard_errors": "Rough allowances for tied endings, a field in a slab or charge in r²SCAN's bands. They aren't statistical, and leave out the method's own error."}, "search": ["the learned potential PET-MAD, with D3's dispersion, relaxed 32 placings, and has a work of separation of 1.64 J/m² for this one", "Ca₃SnO ends, before relaxing and in one cell of its face, in Ca, CaSnO at 1.7 Å", "FeP₂ ends, before relaxing and in one cell of its face, in P, Fe at 0.7 Å, P at 1.5 Å, P at 2.8 Å"], "other_endings": [], "bonding": "shortest distance across 2.67 Å (Fe–Ca, the film's atom first); contacts within 1.17 times their covalent radii and 0.7 Å of both atoms' shortest: Fe–Ca 4.6 per nm² at 2.67–3.29 Å, P–Sn 1.5 per nm² at 2.84 Å, P–Ca 15.3 per nm² at 2.85–3.22 Å", "structure": {"cell_A": [[4.809, 0.0, 0.0], [0.0, 13.601, 0.0], [0.0, 0.0, 60.48]], "symbols": "Ca Ca Sn O Ca Ca Ca Sn O Ca Ca Ca Sn O Ca Ca Ca Sn O Ca Ca Ca Sn O Ca Ca Ca Sn O Ca Ca Ca Sn O Ca Ca Ca Sn O Ca Ca Ca Sn O Ca Ca Ca Sn O Ca Ca Ca Sn O Ca Ca Ca Sn O Ca Ca Ca Sn O Ca Ca Ca Sn O Ca P Fe P P Fe P P Fe P P Fe P P Fe P P Fe P P Fe P P Fe P P Fe P P Fe P P Fe P P Fe P P Fe P P Fe P P Fe P P Fe P P Fe P P Fe P P Fe P P Fe P P Fe P P Fe P P Fe P P Fe P P Fe P P Fe P P Fe P P Fe P P Fe P P Fe P P Fe P P Fe P P Fe P P Fe P P Fe P P Fe P P Fe P P Fe P P Fe P P Fe P", "substrate_atoms": 70, "positions_from_the_learned_potential_A": [[2.4, 5.44, 7.29], [4.81, 3.31, 8.6], [4.8, 13.53, 8.7], [2.4, 3.6, 8.65], [2.4, 1.62, 10.13], [2.4, 5.02, 10.48], [4.81, 0.03, 12.04], [4.81, 3.36, 12.06], [2.4, 13.6, 12.07], [2.4, 5.1, 13.73], [2.4, 1.7, 13.73], [0.0, 3.4, 15.43], [0.0, 0.0, 15.43], [2.4, 3.4, 15.43], [2.4, 1.7, 17.13], [2.4, 5.1, 17.13], [0.0, 0.0, 18.83], [0.0, 3.4, 18.83], [2.4, 0.0, 18.83], [2.4, 5.1, 20.53], [2.4, 1.7, 20.53], [0.0, 3.4, 22.23], [0.0, 0.0, 22.23], [2.4, 3.4, 22.23], [2.4, 1.7, 23.93], [2.4, 5.1, 23.93], [4.81, 0.03, 25.64], [0.0, 3.37, 25.63], [2.4, 13.59, 25.63], [2.41, 4.96, 27.22], [2.4, 1.65, 27.57], [0.01, 3.24, 29.32], [4.77, 13.44, 28.99], [2.41, 3.51, 28.94], [2.36, 5.29, 30.42], [2.4, 12.25, 7.29], [4.81, 10.11, 8.6], [4.8, 6.73, 8.7], [2.4, 10.4, 8.65], [2.4, 8.42, 10.13], [2.4, 11.82, 10.48], [4.81, 6.83, 12.04], [4.81, 10.16, 12.06], [2.4, 6.8, 12.07], [2.4, 11.9, 13.73], [2.4, 8.5, 13.73], [0.0, 10.2, 15.43], [0.0, 6.8, 15.43], [2.4, 10.2, 15.43], [2.4, 8.5, 17.13], [2.4, 11.9, 17.13], [0.0, 6.8, 18.83], [0.0, 10.2, 18.83], [2.4, 6.8, 18.83], [2.4, 11.9, 20.53], [2.4, 8.5, 20.53], [0.0, 10.2, 22.23], [0.0, 6.8, 22.23], [2.4, 10.2, 22.23], [2.4, 8.5, 23.93], [2.4, 11.9, 23.93], [0.0, 6.82, 25.58], [4.8, 10.18, 25.56], [2.41, 6.78, 25.58], [2.39, 11.77, 27.21], [2.39, 8.42, 27.41], [4.77, 9.94, 29.06], [0.01, 6.73, 28.88], [2.38, 10.2, 28.83], [2.24, 11.79, 30.45], [2.52, 11.58, 53.19], [0.96, 12.94, 52.32], [4.16, 11.58, 51.68], [1.71, 12.94, 50.33], [3.29, 11.58, 49.59], [0.06, 12.94, 48.85], [2.47, 11.57, 47.53], [0.88, 12.93, 46.79], [4.11, 11.58, 46.04], [1.7, 12.93, 44.71], [3.29, 11.57, 43.96], [0.07, 12.94, 43.22], [2.47, 11.57, 41.88], [0.88, 12.93, 41.14], [4.11, 11.58, 40.39], [1.7, 12.93, 39.06], [3.29, 11.57, 38.31], [0.07, 12.94, 37.57], [2.45, 11.57, 36.27], [0.88, 12.93, 35.49], [4.11, 11.57, 34.82], [1.77, 12.95, 33.4], [3.38, 11.59, 32.82], [0.02, 13.02, 31.85], [2.52, 0.7, 53.19], [0.96, 2.06, 52.32], [4.16, 0.7, 51.68], [1.71, 2.05, 50.33], [3.29, 0.69, 49.59], [0.06, 2.06, 48.85], [2.47, 0.69, 47.53], [0.88, 2.05, 46.79], [4.11, 0.69, 46.04], [1.7, 2.05, 44.71], [3.29, 0.69, 43.96], [0.07, 2.05, 43.22], [2.47, 0.69, 41.88], [0.88, 2.05, 41.14], [4.11, 0.69, 40.39], [1.7, 2.05, 39.06], [3.29, 0.69, 38.31], [0.07, 2.05, 37.57], [2.46, 0.69, 36.26], [0.89, 2.05, 35.52], [4.11, 0.7, 34.79], [1.74, 2.06, 33.45], [3.35, 0.72, 32.8], [0.1, 2.07, 31.94], [2.52, 3.42, 53.19], [0.96, 4.78, 52.32], [4.16, 3.42, 51.68], [1.71, 4.77, 50.33], [3.29, 3.41, 49.59], [0.06, 4.78, 48.85], [2.47, 3.41, 47.53], [0.88, 4.77, 46.79], [4.11, 3.41, 46.04], [1.7, 4.77, 44.71], [3.29, 3.41, 43.96], [0.07, 4.77, 43.22], [2.47, 3.41, 41.88], [0.88, 4.77, 41.14], [4.11, 3.41, 40.39], [1.7, 4.77, 39.06], [3.29, 3.41, 38.31], [0.07, 4.77, 37.57], [2.46, 3.41, 36.27], [0.89, 4.78, 35.52], [4.11, 3.42, 34.81], [1.77, 4.77, 33.46], [3.35, 3.39, 32.83], [0.08, 4.71, 31.96], [2.52, 6.14, 53.19], [0.96, 7.5, 52.32], [4.16, 6.14, 51.68], [1.71, 7.49, 50.33], [3.29, 6.13, 49.59], [0.06, 7.5, 48.85], [2.47, 6.13, 47.53], [0.88, 7.49, 46.79], [4.11, 6.13, 46.04], [1.7, 7.49, 44.71], [3.29, 6.13, 43.96], [0.07, 7.49, 43.22], [2.47, 6.13, 41.88], [0.88, 7.49, 41.14], [4.11, 6.13, 40.39], [1.7, 7.49, 39.06], [3.29, 6.13, 38.31], [0.07, 7.49, 37.57], [2.45, 6.14, 36.26], [0.88, 7.5, 35.48], [4.11, 6.13, 34.81], [1.75, 7.5, 33.33], [3.37, 6.14, 32.82], [0.02, 7.47, 31.76], [2.52, 8.86, 53.19], [0.96, 10.22, 52.32], [4.16, 8.86, 51.68], [1.71, 10.21, 50.33], [3.29, 8.85, 49.59], [0.06, 10.22, 48.85], [2.47, 8.85, 47.53], [0.88, 10.21, 46.79], [4.11, 8.85, 46.04], [1.7, 10.21, 44.71], [3.29, 8.85, 43.96], [0.07, 10.21, 43.22], [2.47, 8.85, 41.88], [0.88, 10.21, 41.14], [4.11, 8.85, 40.39], [1.7, 10.21, 39.06], [3.29, 8.85, 38.31], [0.07, 10.21, 37.57], [2.47, 8.85, 36.23], [0.9, 10.21, 35.5], [4.11, 8.86, 34.75], [1.78, 10.22, 33.42], [3.37, 8.86, 32.74], [0.11, 10.25, 31.91]], "relaxed_positions_A": [[2.4, 5.44, 7.29], [4.81, 3.31, 8.6], [4.8, 13.53, 8.7], [2.4, 3.6, 8.65], [2.4, 1.62, 10.13], [2.4, 5.02, 10.48], [4.81, 0.03, 12.04], [4.81, 3.36, 12.06], [2.4, 13.6, 12.07], [2.4, 5.1, 13.73], [2.4, 1.7, 13.73], [0.0, 3.4, 15.43], [0.0, 0.0, 15.43], [2.4, 3.4, 15.43], [2.4, 1.7, 17.13], [2.4, 5.1, 17.13], [0.0, 0.0, 18.83], [0.0, 3.4, 18.83], [2.4, 0.0, 18.83], [2.4, 5.1, 20.53], [2.4, 1.7, 20.53], [0.0, 3.4, 22.23], [0.0, 0.0, 22.23], [2.4, 3.4, 22.23], [2.4, 1.7, 23.93], [2.4, 5.1, 23.93], [4.8, 0.03, 25.62], [-0.0, 3.37, 25.63], [2.4, 13.6, 25.64], [2.4, 4.96, 27.22], [2.39, 1.65, 27.57], [-0.0, 3.24, 29.3], [4.75, 13.4, 28.98], [2.4, 3.51, 28.93], [2.35, 5.32, 30.39], [2.4, 12.25, 7.29], [4.81, 10.11, 8.6], [4.8, 6.73, 8.7], [2.4, 10.4, 8.65], [2.4, 8.42, 10.13], [2.4, 11.82, 10.48], [4.81, 6.83, 12.04], [4.81, 10.16, 12.06], [2.4, 6.8, 12.07], [2.4, 11.9, 13.73], [2.4, 8.5, 13.73], [0.0, 10.2, 15.43], [0.0, 6.8, 15.43], [2.4, 10.2, 15.43], [2.4, 8.5, 17.13], [2.4, 11.9, 17.13], [0.0, 6.8, 18.83], [0.0, 10.2, 18.83], [2.4, 6.8, 18.83], [2.4, 11.9, 20.53], [2.4, 8.5, 20.53], [0.0, 10.2, 22.23], [0.0, 6.8, 22.23], [2.4, 10.2, 22.23], [2.4, 8.5, 23.93], [2.4, 11.9, 23.93], [0.0, 6.82, 25.58], [4.8, 10.18, 25.56], [2.41, 6.78, 25.59], [2.38, 11.77, 27.21], [2.39, 8.43, 27.4], [4.76, 9.95, 29.02], [0.0, 6.73, 28.87], [2.38, 10.2, 28.81], [2.24, 11.81, 30.44], [2.54, 11.58, 53.23], [0.99, 12.93, 52.36], [4.19, 11.57, 51.72], [1.74, 12.93, 50.37], [3.32, 11.57, 49.63], [0.09, 12.93, 48.9], [2.5, 11.57, 47.58], [0.91, 12.93, 46.83], [4.13, 11.57, 46.08], [1.73, 12.93, 44.75], [3.32, 11.57, 44.01], [0.1, 12.93, 43.26], [2.5, 11.57, 41.92], [0.91, 12.93, 41.18], [4.13, 11.57, 40.43], [1.73, 12.93, 39.1], [3.32, 11.57, 38.35], [0.1, 12.93, 37.61], [2.48, 11.57, 36.3], [0.9, 12.93, 35.51], [4.13, 11.56, 34.83], [1.78, 12.93, 33.42], [3.39, 11.6, 32.84], [-0.03, 12.99, 31.8], [2.54, 0.7, 53.23], [0.99, 2.05, 52.36], [4.19, 0.69, 51.72], [1.74, 2.05, 50.37], [3.32, 0.69, 49.63], [0.09, 2.05, 48.9], [2.5, 0.69, 47.58], [0.91, 2.05, 46.83], [4.13, 0.69, 46.08], [1.73, 2.05, 44.75], [3.32, 0.69, 44.01], [0.1, 2.05, 43.26], [2.5, 0.69, 41.92], [0.91, 2.05, 41.18], [4.13, 0.69, 40.43], [1.73, 2.05, 39.1], [3.32, 0.69, 38.35], [0.1, 2.05, 37.61], [2.48, 0.68, 36.28], [0.9, 2.04, 35.54], [4.13, 0.69, 34.8], [1.73, 2.05, 33.46], [3.36, 0.71, 32.81], [0.09, 2.09, 31.91], [2.54, 3.42, 53.23], [0.99, 4.77, 52.36], [4.19, 3.41, 51.72], [1.74, 4.77, 50.37], [3.32, 3.41, 49.63], [0.09, 4.77, 48.9], [2.5, 3.41, 47.58], [0.91, 4.77, 46.83], [4.13, 3.41, 46.08], [1.73, 4.77, 44.75], [3.32, 3.41, 44.01], [0.1, 4.77, 43.26], [2.5, 3.41, 41.92], [0.91, 4.77, 41.18], [4.13, 3.41, 40.43], [1.73, 4.77, 39.1], [3.32, 3.41, 38.35], [0.1, 4.77, 37.61], [2.48, 3.41, 36.3], [0.9, 4.77, 35.54], [4.12, 3.4, 34.84], [1.77, 4.76, 33.47], [3.34, 3.38, 32.86], [0.04, 4.67, 31.93], [2.54, 6.14, 53.23], [0.99, 7.49, 52.36], [4.19, 6.13, 51.72], [1.74, 7.49, 50.37], [3.32, 6.13, 49.63], [0.09, 7.49, 48.9], [2.5, 6.13, 47.58], [0.91, 7.49, 46.83], [4.13, 6.13, 46.08], [1.73, 7.49, 44.75], [3.32, 6.13, 44.01], [0.1, 7.49, 43.26], [2.5, 6.13, 41.92], [0.91, 7.49, 41.18], [4.13, 6.13, 40.43], [1.73, 7.49, 39.1], [3.32, 6.13, 38.35], [0.1, 7.49, 37.61], [2.48, 6.14, 36.29], [0.9, 7.49, 35.5], [4.13, 6.12, 34.83], [1.76, 7.47, 33.36], [3.38, 6.14, 32.84], [-0.02, 7.41, 31.74], [2.54, 8.86, 53.23], [0.99, 10.21, 52.36], [4.19, 8.85, 51.72], [1.74, 10.21, 50.37], [3.32, 8.85, 49.63], [0.09, 10.21, 48.9], [2.5, 8.85, 47.58], [0.91, 10.21, 46.83], [4.13, 8.85, 46.08], [1.73, 10.21, 44.75], [3.32, 8.85, 44.01], [0.1, 10.21, 43.26], [2.5, 8.85, 41.92], [0.91, 10.21, 41.18], [4.13, 8.85, 40.43], [1.73, 10.21, 39.1], [3.32, 8.85, 38.35], [0.1, 10.21, 37.61], [2.49, 8.84, 36.26], [0.91, 10.21, 35.53], [4.14, 8.85, 34.76], [1.78, 10.22, 33.43], [3.38, 8.83, 32.75], [0.09, 10.26, 31.9]], "largest_force_eV_per_A": 0.05}, "notes_on_the_results": {"warnings": ["r²SCAN all but closes Ca₃SnO's gap, so its edges are less sure.", "In r²SCAN's narrower gaps the two crystals' bands overlap, so charge that passes between them may make the offsets too small."]}, "run_times": ["structure search with the learned potential PET-MAD and D3 (190 atoms): 239 s on 16 vCPUs (AMD EPYC).", "r²SCAN+rVV10 potentials and edges of a bulk crystal in our DFT code, 2 runs (5 to 6 atoms): 4 to 7 s each on 16 vCPUs (AMD EPYC).", "HSE06 band edges of a bulk crystal in our DFT code, 2 runs (5 to 6 atoms): 6 to 8 s each on 16 vCPUs (AMD EPYC).", "r²SCAN+rVV10 relaxation of a slab in our DFT code, 3 runs (70 to 190 atoms): 88 to 863 s each on 16 vCPUs (AMD EPYC).", "r²SCAN+rVV10 single point of a slab in our DFT code, 3 runs (70 to 190 atoms): 91 to 515 s each on 16 vCPUs (AMD EPYC, Intel Xeon)."]}